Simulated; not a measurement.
{"property": "nucleation of a metal on a surface: a small cluster, flat against heaped", "metal": "Pt", "atoms": 4, "substrate": "hydroxylated α-Al₂O₃(0001), with 15.3 bridging OH per nm²", "series": ["Pt clusters on hydroxylated α-Al₂O₃(0001), with 15.3 bridging OH per nm², by the number of atoms", "Clusters of 4 atoms on hydroxylated α-Al₂O₃(0001), with 15.3 bridging OH per nm², by the metal", "Clusters of 4 Pt atoms, by the substrate"], "slab": "The slab was cut from the bulk crystal, with 4 Al–O₃–Al layers, of which the lowest is held. Each outer Al was replaced by three H. Its back is bare and relaxed. Its cell has 154 atoms.", "method": "Plane-wave PAW DFT, with a dipole correction, a 2×2 k-mesh and 0.03 eV of Gaussian smearing, from which the energies are extrapolated to none. r²SCAN+rVV10 (cutoff 570 eV) chose the structures. PBEsol (510 eV) and rev-vdW-DF2 (510 eV) relaxed those again wherever they give a value, with no wider search. All are on r²SCAN+rVV10's lattice. HSE06+D3(BJ) (510 eV) gives single points on r²SCAN+rVV10's structures. In the DFT code each final energy had a search for lower electronic states with collinear spins, which doesn't try every magnetic order. There is no spin–orbit, zero-point or thermal term, and no vibrations were calculated. The free atom is in each method's lowest state, which needn't be the real atom's.", "search": "The learned potentials PET-MAD-S v1.6.0 and PET-OMat-S v1.0.0 (with D3) and a third one relaxed 510 random, grown and altered starts, and any that split or came within 4.3 Å of its periodic image was dropped. r²SCAN+rVV10 at 450 eV on a 1×1 k-mesh shifted off Γ began to relax 19 of their low structures, and went on with 7, of which 3 had the full settings. A potential also chose some of the relaxations' steps, but every structure here ends on DFT's own forces (at most 0.06 eV/Å, or 0.08 in the other relaxed methods).", "definitions": "A cluster is heaped if an atom sits on top of others, or stands over 1.2 Å above one and clearly further from the slab, so an upright one counts. Any other is called flat, and can be tilted, puckered or even three-dimensional. Either may be a saddle. One under which a bond of the slab has parted counts apart, as reacted. Reactions, alloying and defects weren't searched for. But for their difference, the energies are of the lower of flat and heaped, and a positive binding is a gain.", "known_errors": "This method missed our own marks against measurements. In r²SCAN+rVV10, dimers' binding on metals had a median error of 47% (0.09 eV; always guessing the measured median gives 34%), too strong in 6 of 14, with the right sign in 10 of 11 changes over 0.1 eV. Lone atoms' binding, nearly all on metals, had a median error of 26% (0.53 eV; always guessing the measured median gives 15%), too strong in 21 of 26, with the right sign in 48 of 62 changes over 0.1 eV. Whether the flat cluster of six is the lower gave the observed wetting in 50 of 59 pairs, and wrongly said 'wets' in 9 and 'does not wet' in 0, while guessing that metals alone are wetted gets 50. No nitride, silica or passivated face was among these. A search of twice the effort from another seed, on 25 random pairs of this sort, ended over 0.1 eV lower for 8 of 129 structures and as much higher for 1 (by at most 1.2 eV, or 11% of that one's binding against free atoms). It found 6 forms that the first hadn't, and missed 3. With a denser mesh (and a metal one layer thicker) or a wider sheet, the binding per atom of 12 clusters of four against free atoms moved by at most 0.09 eV (2%). Heaped less flat moved by at most 0.11 eV (10% of its mean size), but for one case whose new search missed the lowest heap, by 2.0 eV.", "doubts": ["Some of these results are doubtful; see the notes after them."], "note": "Its flat form's atoms differ in height by 1.1 Å, so that form isn't a level layer.", "energies_eV": {"heaped less flat, for the whole cluster (positive if flat is lower)": {"r²SCAN+rVV10": -1.48, "PBEsol": -1.5, "rev-vdW-DF2": -1.21, "HSE06+D3(BJ)": -1.86}, "binding per atom, against lone adatoms": {"r²SCAN+rVV10": 1.57, "PBEsol": 1.62, "rev-vdW-DF2": 1.45, "HSE06+D3(BJ)": 1.38}, "binding of the last atom, against a lone adatom": {"r²SCAN+rVV10": 2.22, "PBEsol": 2.39, "rev-vdW-DF2": 2.06}, "energy per atom over the bulk metal": {"r²SCAN+rVV10": 2.56, "PBEsol": 2.59, "rev-vdW-DF2": 2.42}, "binding per atom, against free atoms": {"r²SCAN+rVV10": 3.55, "PBEsol": 3.82, "rev-vdW-DF2": 3.48, "HSE06+D3(BJ)": 3.17}, "binding against two clusters, of 2 and 2 atoms": {"r²SCAN+rVV10": 2.65, "PBEsol": 3.07, "rev-vdW-DF2": 2.52, "HSE06+D3(BJ)": 2.82}}, "agreement_on_the_sign": {"heaped less flat, for the whole cluster (positive if flat is lower)": "all 4 methods agree", "binding per atom, against lone adatoms": "all 4 methods agree"}, "structures_in_r²SCAN+rVV10": {"surface_cell_ang": [[12.58, 0.0], [-6.29, 10.89]], "flat": {"shape": "planar", "raised_atoms": 0, "distances_between_neighbours_ang": [2.32, 2.36, 2.41], "each_atom's_nearest_in_the_slab_ang": ["H 2.49, H 2.55", "O 2.07", "H 2.26, H 2.41", "O 2.15"], "heights_over_the_clean_slab's_highest_atom_but_H_ang": [3.16, 2.05, 2.83, 2.13], "largest_move_of_a_slab_atom_but_H_ang": 0.16, "bader_charge_e": -0.24, "atoms'_Hirshfeld_moments_muB": [0.4, 0.2, 0.4, 0.9], "moment_of_the_cell_muB": 2.0, "highest_filled_and_lowest_empty_level_on_the_mesh_from_the_vacuum_eV": [-5.41, -4.64], "binding_within_the_cluster_lifted_off_and_frozen_eV": 9.76, "binding_of_that_frozen_cluster_to_the_slab_eV": 2.98, "distance_to_its_periodic_image_ang": 6.9, "atoms_from_its_middle_ang": ["Pt -3.02 1.12 0.62", "Pt -1.11 0.41 -0.49", "Pt 0.98 -0.37 0.29", "Pt 3.15 -1.16 -0.41"], "nearest_slab_atoms_ang": ["O -0.89 0.42 -2.55", "O 3.52 -1.12 -2.53", "H 1.03 -1.41 -1.71", "H 1.88 0.67 -1.69", "H -0.12 1.03 -2.68", "H -3.50 0.24 -1.66", "H 4.27 -0.49 -2.59", "H -2.65 2.23 -1.65", "H 3.02 -3.99 -1.67", "H -1.43 -2.44 -1.69", "O 0.93 -1.61 -2.67", "H 0.17 3.14 -1.68", "O -3.58 -0.02 -2.60", "O 1.79 0.87 -2.63", "O -2.68 2.39 -2.61"]}, "heaped": {"shape": "three-dimensional", "raised_atoms": 1, "distances_between_neighbours_ang": [2.48, 2.5, 2.51, 2.65, 2.65, 3.0], "each_atom's_nearest_in_the_slab_ang": ["H 2.23, O 2.25, H 2.36, H 2.38", "H 2.00, O 2.23", "H 3.42", "H 2.28, O 2.29, H 2.57, H 2.60"], "heights_over_the_clean_slab's_highest_atom_but_H_ang": [2.08, 2.11, 4.01, 2.12], "largest_move_of_a_slab_atom_but_H_ang": 0.32, "bader_charge_e": -0.17, "atoms'_Hirshfeld_moments_muB": [0.5, 0.5, 0.2, 0.8], "moment_of_the_cell_muB": 2.0, "highest_filled_and_lowest_empty_level_on_the_mesh_from_the_vacuum_eV": [-4.4, -3.57], "binding_within_the_cluster_lifted_off_and_frozen_eV": 10.78, "binding_of_that_frozen_cluster_to_the_slab_eV": 3.43, "distance_to_its_periodic_image_ang": 9.8, "atoms_from_its_middle_ang": ["Pt -0.69 -1.49 -0.50", "Pt 1.60 0.45 -0.47", "Pt 0.06 -0.10 1.43", "Pt -0.97 1.14 -0.46"], "nearest_slab_atoms_ang": ["H 0.34 0.04 -1.97", "O 2.62 0.63 -2.45", "H -2.31 -0.62 -1.77", "O -0.91 -2.39 -2.55", "O -1.72 2.11 -2.39", "H 1.13 2.33 -1.76", "H -0.16 -1.81 -2.80", "H -0.98 2.74 -2.51", "H 1.75 -1.93 -1.71", "H 3.35 1.28 -2.42", "O 0.12 0.11 -2.93", "O -2.63 -0.44 -2.68", "H -3.33 -2.59 -1.73", "Al -1.47 0.66 -3.54", "O 0.97 2.64 -2.68", "O 1.89 -1.98 -2.67"]}}, "states_in_HSE06+D3(BJ)": {"flat": {"moment_of_the_cell_muB": 2.0, "highest_filled_and_lowest_empty_level_on_the_mesh_from_the_vacuum_eV": [-5.78, -4.29]}, "heaped": {"moment_of_the_cell_muB": 2.0, "highest_filled_and_lowest_empty_level_on_the_mesh_from_the_vacuum_eV": [-4.78, -3.04]}, "clean slab": {"band_edges_from_the_vacuum_on_a_3x3_mesh_through_Gamma_eV": [-6.32, -0.63]}, "D3's_part_of_heaped_less_flat_which_can_jump_with_coordination_eV": -0.05}, "lone_adatom": {"binding_against_the_free_atom_eV": {"r²SCAN+rVV10": 1.98, "PBEsol": 2.21, "rev-vdW-DF2": 2.03, "HSE06+D3(BJ)": 1.79}, "in_r²SCAN+rVV10": {"each_atom's_nearest_in_the_slab_ang": ["O 1.97"], "heights_over_the_clean_slab's_highest_atom_but_H_ang": [1.96], "largest_move_of_a_slab_atom_but_H_ang": 0.12, "bader_charge_e": -0.18, "atoms'_Hirshfeld_moments_muB": [0.0], "moment_of_the_cell_muB": 0.0, "highest_filled_and_lowest_empty_level_on_the_mesh_from_the_vacuum_eV": [-4.69, -2.9]}}, "free_atom's_unpaired_electrons": {"r²SCAN+rVV10": 2.0, "PBEsol": 2.0, "rev-vdW-DF2": 2.0, "HSE06+D3(BJ)": 2.0}, "bulk_metal_cohesive_energy_eV": {"r²SCAN+rVV10": 6.11, "PBEsol": 6.41, "rev-vdW-DF2": 5.9}, "clean_slab_in_r²SCAN+rVV10": {"band_edges_from_the_vacuum_on_a_3x3_mesh_through_Gamma_eV": [-5.57, -0.57]}, "other_runs": "Those of the lone adatom, the clean slab and the other references are in this pair's record of two atoms, and each smaller cluster's in its own.", "notes_on_the_results": {"doubts": ["The program questioned the state or energy of the heaped cluster of 3 in PBEsol (fractionally_occupied_shell), the heaped cluster of 3 in rev-vdW-DF2 (fractionally_occupied_shell), the free atom in PBEsol (fractionally_occupied_shell) and the free atom in rev-vdW-DF2 (fractionally_occupied_shell)."]}, "run_times": ["relaxations with a learned potential, and not DFT, 5 runs (158 atoms): 1 to 24 s each on one shared H100.", "search for a cluster's structures on the learned potential PET-MAD-S v1.6.0 (158 atoms): 1,443 s on 8 vCPUs (AMD EPYC).", "search for a cluster's structures on the learned potential PET-OMat-S v1.0.0 (158 atoms): 2,459 s on 8 vCPUs (AMD EPYC).", "r²SCAN+rVV10 points of a first look at a cluster, in the DFT code, 9 runs (158 atoms): 97 to 506 s each on 8 vCPUs (AMD EPYC, Intel Xeon).", "r²SCAN+rVV10 points of a first look at a cluster (first steps chosen on PET-MAD-S v1.6.0, corrected to them), in the DFT code, 4 runs (158 atoms): 112 to 241 s each on 8 vCPUs (AMD EPYC).", "r²SCAN+rVV10 points of a first look at a cluster (first steps chosen on PET-OMat-S v1.0.0, corrected to them), in the DFT code, 6 runs (158 atoms): 141 to 398 s each on 8 vCPUs (AMD EPYC, Intel Xeon).", "r²SCAN+rVV10 points that relax a cluster (first steps chosen on PET-OMat-S v1.0.0, corrected to them), in the DFT code (158 atoms): 1,164 s on 8 vCPUs (Intel Xeon).", "r²SCAN+rVV10 points that relax a cluster, in the DFT code, 4 runs (158 atoms): 74 to 314 s each on 8 vCPUs (AMD EPYC, AMD EPYC 9755, Intel Xeon).", "r²SCAN+rVV10 points that relax a cluster (first steps chosen on PET-MAD-S v1.6.0, corrected to them), in the DFT code, 2 runs (158 atoms): 69 to 190 s each on 8 vCPUs (AMD EPYC).", "r²SCAN+rVV10 points that relax a cluster, with the search for lower states (first steps chosen on PET-OMat-S v1.0.0, corrected to them), in the DFT code (158 atoms): 1,647 s on 16 vCPUs (Intel Xeon).", "r²SCAN+rVV10 points that relax a cluster, with the search for lower states (first steps chosen on PET-MAD-S v1.6.0, corrected to them), in the DFT code, 2 runs (158 atoms): 880 to 913 s each on 16 vCPUs (Intel Xeon, Intel Xeon 6975P-C).", "PBEsol points that relax a cluster, with the search for lower states (first steps chosen on PET-OMat-S v1.0.0, corrected to them), in the DFT code (158 atoms): 467 s on 16 vCPUs (AMD EPYC).", "rev-vdW-DF2 points that relax a cluster, with the search for lower states (first steps chosen on PET-OMat-S v1.0.0, corrected to them), in the DFT code (158 atoms): 568 s on 16 vCPUs (AMD EPYC).", "HSE06+D3(BJ) single point of a cluster on its slab, with the search for lower states, in the DFT code, 2 runs (158 atoms): 1,721 to 7,649 s each on 32 vCPUs (AMD EPYC 9755, Intel Xeon).", "r²SCAN+rVV10 single points of a cluster lifted off its slab, with the search for lower states, in the DFT code, 2 runs (4 atoms): 357 to 509 s each on 8 vCPUs (AMD EPYC 9755, Intel Xeon).", "PBEsol points that relax a cluster, with the search for lower states (first steps chosen on PET-MAD-S v1.6.0, corrected to them), in the DFT code (158 atoms): 443 s on 16 vCPUs (Intel Xeon).", "rev-vdW-DF2 points that relax a cluster, with the search for lower states (first steps chosen on PET-MAD-S v1.6.0, corrected to them), in the DFT code (158 atoms): 384 s on 16 vCPUs (AMD EPYC 9R45)."]}